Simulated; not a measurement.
{"formula": "KGdSiTe4", "space_group": "P2_1", "property": "Bader charges", "method": {"name": "r²SCAN+rVV10, with Bader's analysis of the density", "program": "our DFT code", "known_error": "In our tests on over 100 crystals, our DFT code's and VASP's mean charges of an element differed by 0.01 e in the median, and by about 0.3 e at most, in perchlorates, where our DFT code's match a calculation with all the electrons."}, "notes": ["A Bader charge is not an oxidation state: in a salt it's usually smaller, and in an alloy it also counts how the atoms share the space.", "Our own script averages the atoms' charges, and gives any maximum of the density on a bond between two like atoms of a non-metal or metalloid to those atoms.", "The values leave out spin–orbit coupling.", "The remaining notes are on the crystal's structure and ground state.", "The gap in r²SCAN+rVV10 is typically 20 to 30% too narrow, by our tests.", "With spin–orbit coupling a gap in r²SCAN+rVV10 is usually too narrow, so it needn't be nearer the real one than the gap without.", "r²SCAN+rVV10 can choose the wrong magnetic order, or give one to a crystal that really has none."], "caution": "The crystal's structure or ground state is in some doubt; see the notes after the results.", "values": {"mean_charges_e": {"K": 0.82, "Gd": 1.76, "Si": 0.94, "Te": -0.88}, "mean_basin_volumes_Å3": {"K": 23.1, "Gd": 19.3, "Si": 14.9, "Te": 45.8}}, "structure": {"cell": {"a": 7.189, "b": 7.546, "c": 9.318, "beta": 107.84}, "sites": [["K", "2a", 0.2381, 0, 0.0578], ["Gd", "2a", 0.2332, 0.9982, 0.5533], ["Si", "2a", 0.2187, 0.4597, 0.3224], ["Te", "2a", 0.0124, 0.735, 0.2865], ["Te", "2a", 0.0395, 0.7222, 0.731], ["Te", "2a", 0.4185, 0.4539, 0.1473], ["Te", "2a", 0.432, 0.3945, 0.585]], "relaxed_in": "r²SCAN+rVV10", "starting_structure": "a guess, made by putting other elements into another crystal's structure, and relaxing or resizing it with learned potentials"}, "ground_state": {"method": "r²SCAN+rVV10", "program": "our DFT code", "energy_above_hull_meV_per_atom": 10, "magnetic_order": "ferromagnetic", "kind_of_order_is_decided_in_this_method": false}, "notes_on_the_results": {"notes": ["The remaining notes are on the crystal's structure and ground state.", "The magnetic order is undecided, since the lowest states are too close to rank with confidence.", "The gap depends on the order: in r²SCAN+rVV10 and on the same k-points, another state, with opposed spins and no net moment, has a gap that is 0.10 eV wider."]}, "run_times": {"this_property": ["Our DFT code, r²SCAN+rVV10 single point with Bader charges (14 atoms, 96 k-points, spin-polarised): 3.0 min on 16 vCPUs (Intel Xeon)."]}}